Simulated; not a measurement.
{"material": "P6/mmm YSi₂(10-11) on P-3m1 CaMg₂N₂(0001)", "family": "metals on semiconductors and insulators", "design": {"substrate": "CaMg2N2", "film": "YSi2 P6/mmm", "fit": 1}, "method": "One abrupt interface between two stoichiometric slabs in vacuum, at 0 K, with the film strained to the substrate. Indices are on the axes of each space group's standard setting. Each crystal was relaxed beforehand in r²SCAN+rVV10 in VASP. The learned potential PET-MAD ranked its faces and endings, and with D3 chose the arrangement, and but for magnetic metals and some other magnets set the film's thinning and inner displacements and each slab's far face, which DFT holds as they are. r²SCAN+rVV10 in our DFT code (PAW, 480 eV, dipole correction) relaxed up to 6 Å on each side of the interface, and the same atoms of each slab alone, for up to three pairs of endings. The values are those of the pair with the highest work of separation less the cost of its two cuts, which is the potential's less what the bare slabs gain in DFT. Band edges are those of the unstrained bulk crystals in HSE06, plus any spin–orbit shift from r²SCAN in VASP, lined up by the atoms' potentials in each slab's middle, and followed to the interface along any field there.", "check_against_measurements": {"summary": "The barriers were compared with published measurements on 249 pairs, whatever face was measured and with a pair's two barriers related by its measured gap, and were 0.45 eV off for electrons and 0.53 for holes (root mean square), with the largest misses on wide gaps. Their differences between two substrates under one metal beat predicting none, though for electrons only narrowly without the gaps of over 5 eV, but those between two metals on one substrate didn't: they were 0.44 eV off against 0.38, though 70% of those measured at 0.2 eV or more had the right sign. The works were compared with those of 62 pairs, mostly from liquid drops on ceramics or glass and then raised by 28% (the median by which the solid metals' calculated surface energies exceed their liquids' measured surface tensions), and were 0.76 J/m² too high on average, most of all on nitrides, SiC and diamond, and their differences were worse than predicting none (1.04 against 0.54 J/m²). The dipole is unchecked. Where two metals' barriers were calculated to differ by 0.65 eV or more, the measured difference was typically a third of that, so a ranking of metals is the calculation's, and may not hold in real contacts. The 25 electron barriers that were calculated at 0.6 eV or less, with 1.5 eV or more for holes, were 0.5 eV too low on average. About a fifth of the library was added after this comparison: most of its magnets, ordered alloys and semimetals, every crystal of over 24 atoms, and those with Pr, Nd or a noble gas. Eleven electron barriers with those metals, seven of them Cr's, were then 0.77 eV off, or 0.43 without Cr on BN, which was 2.2 eV too low. Three more were stopped unfinished.", "properties": {"electron barrier": {"bar": "missed, with an error in a change of substrate of 0.63 eV, against a bar of 0.40 and 1.31 for predicting no change", "least_change_taken_as_resolved": "0.65 eV"}, "hole barrier": {"bar": "missed, with an error in a change of substrate of 0.80 eV, against a bar of 0.40 and 1.71 for predicting no change", "least_change_taken_as_resolved": "0.8 eV"}}, "failed": {"a barrier's change between two metals on one substrate": "an error of 0.44 eV, against a bar of 0.40 and 0.38 for predicting no change", "work of separation": "an error in a change of 1.04 J/m², against a bar of 0.45 and 0.54 for predicting no change"}}, "known_limit": "Against measurements of liquid metals on crystals with a gap, this method's works of separation did worse than predicting no change. They are those of ideal, clean faces, and can be many times the measured ones, above all on diamond, SiC and nitrides.", "warnings": ["Nothing tests how far the two crystals would react in time, or whether this interface could be grown. Other faces, endings or oxygen contents can give very different values."], "substrate": {"formula": "CaMg2N2", "space_group": "P-3m1", "lattice_lengths_A": [3.523, 3.523, 6.041], "face": "(0001)", "cells_in_the_ending": 1, "outer_planes_before_relaxing": "Mg, N at 0.6 Å, Ca at 2.2 Å", "on_the_relaxed_bare_face": "each element's outermost atom lies at a depth of 0.0 Å for Mg, 0.6 Å for N and 2.2 Å for Ca", "hse06_gap_eV": 3.31, "r2scan_rvv10_gap_without_spin_orbit_coupling_eV": 2.78, "spin_orbit_coupling_included": false, "bare_ionisation_energy_eV": 3.78, "bare_electron_affinity_eV": 0.47}, "film": {"formula": "YSi2", "space_group": "P6/mmm", "lattice_lengths_A": [4.067, 4.067, 3.975], "face": "(10-11)", "cells_in_the_ending": 1, "outer_planes_before_relaxing": "Si, Y at 0.4 Å, Si at 0.9 Å, Si at 2.6 Å", "on_the_relaxed_bare_face": "each element's outermost atom lies at a depth of 0.0 Å for Si and 0.7 Å for Y", "note": "The lattice lengths are the unstrained crystal's, and the bare levels the strained film's.", "bare_work_function_eV": 4.11}, "fit": "6 cells of YSi₂(10-11) on 12 of CaMg₂N₂(0001), with [10-1-2] along [1-210], in 129.0 Å² and 270 atoms; the film is strained by +0.0% and −0.5% in the plane and +0.5% along its normal", "values": {"electron_barrier_eV": 2.27, "hole_barrier_eV": 1.03, "work_of_separation_J_per_m2": 0.89, "shortest_distance_across_A": 1.74, "interface_dipole_eV": 1.36}, "standard_errors": {}, "definitions": {"electron_barrier_eV": "The substrate's conduction edge less the Fermi level.", "hole_barrier_eV": "The Fermi level less the substrate's valence edge.", "work_of_separation_J_per_m2": "The energy to part the interface into two relaxed slabs, with the film still strained.", "shortest_distance_across_A": "The shortest distance between an atom of the substrate and one of the film.", "interface_dipole_eV": "How far joining raises the film's levels against the substrate's, from where a common vacuum level puts them."}, "search": ["the learned potential PET-MAD, with D3's dispersion, relaxed 32 placings, and has a work of separation of 1.08 J/m² for this one", "CaMg₂N₂ ends, before relaxing and in one cell of its face, in Mg, N at 0.6 Å, Ca at 2.2 Å", "YSi₂ ends, before relaxing and in one cell of its face, in Si, Y at 0.4 Å, Si at 0.9 Å, Si at 2.6 Å"], "other_endings": [], "bonding": "shortest distance across 1.74 Å (Si–N, the film's atom first); contacts within 1.17 times their covalent radii and 0.7 Å of both atoms' shortest: Si–N 0.8 per nm² at 1.74 Å, Y–N 0.8 per nm² at 2.24 Å, Si–Mg 3.9 per nm² at 2.71–2.93 Å, Y–Mg 3.1 per nm² at 3.34–3.74 Å", "structure": {"cell_A": [[-5.285, -9.153, 0.0], [10.569, -6.102, 0.0], [0.0, 0.0, 44.8]], "symbols": "Mg N Ca N Mg Mg N Ca N Mg Mg N Ca N Mg Mg N Ca N Mg Mg N Ca N Mg Mg N Ca N Mg Mg N Ca N Mg Mg N Ca N Mg Mg N Ca N Mg Mg N Ca N Mg Mg N Ca N Mg Mg N Ca N Mg Mg N Ca N Mg Mg N Ca N Mg Mg N Ca N Mg Mg N Ca N Mg Mg N Ca N Mg Mg N Ca N Mg Mg N Ca N Mg Mg N Ca N Mg Mg N Ca N Mg Mg N Ca N Mg Mg N Ca N Mg Mg N Ca N Mg Mg N Ca N Mg Mg N Ca N Mg Mg N Ca N Mg Mg N Ca N Mg Mg N Ca N Mg Mg N Ca N Mg Mg N Ca N Mg Mg N Ca N Mg Mg N Ca N Mg Mg N Ca N Mg Mg N Ca N Mg Mg N Ca N Mg Si Y Si Si Y Si Si Y Si Si Y Si Si Y Si Si Y Si Si Y Si Si Y Si Si Y Si Si Y Si Si Y Si Si Y Si Si Y Si Si Y Si Si Y Si Si Y Si Si Y Si Si Y Si Si Y Si Si Y Si Si Y Si Si Y Si Si Y Si Si Y Si Si Y Si Si Y Si Si Y Si Si Y Si Si Y Si Si Y Si", "substrate_atoms": 180, "positions_from_the_learned_potential_A": [[0.0, -8.13, 7.12], [-1.76, -7.12, 7.71], [-1.75, -9.15, 9.32], [0.0, -8.14, 10.94], [-1.76, -7.12, 11.49], [0.0, -8.14, 13.18], [-1.76, -7.12, 13.73], [-1.76, -9.15, 15.35], [0.0, -8.14, 16.97], [-1.76, -7.12, 17.53], [-0.0, -8.14, 19.22], [-1.76, -7.1, 19.78], [-1.76, -9.19, 21.37], [-0.03, -8.15, 22.98], [-1.83, -7.33, 23.62], [-1.76, -5.08, 7.12], [7.05, -10.17, 7.71], [-3.52, -6.1, 9.32], [-1.76, -5.09, 10.94], [7.05, -10.17, 11.49], [-1.76, -5.09, 13.18], [7.05, -10.17, 13.73], [-3.52, -6.1, 15.35], [-1.76, -5.09, 16.97], [7.05, -10.17, 17.53], [-1.75, -5.09, 19.24], [7.07, -10.17, 19.8], [6.97, -12.23, 21.42], [-1.73, -5.02, 23.49], [6.81, -9.95, 23.74], [5.28, -11.19, 7.12], [3.52, -10.17, 7.71], [3.53, -12.2, 9.32], [5.29, -11.19, 10.94], [3.52, -10.17, 11.49], [5.28, -11.19, 13.18], [3.52, -10.17, 13.73], [3.52, -12.2, 15.35], [5.28, -11.19, 16.97], [3.52, -10.17, 17.53], [5.28, -11.19, 19.22], [3.54, -10.17, 19.74], [3.5, -12.2, 21.4], [5.31, -11.21, 22.99], [3.56, -10.18, 23.6], [3.52, -8.13, 7.12], [1.76, -7.12, 7.71], [1.77, -9.15, 9.32], [3.52, -8.14, 10.94], [1.76, -7.12, 11.49], [3.52, -8.14, 13.18], [1.76, -7.12, 13.73], [1.76, -9.15, 15.35], [3.52, -8.14, 16.97], [1.76, -7.12, 17.53], [3.5, -8.14, 19.21], [1.74, -7.11, 19.75], [1.75, -9.17, 21.43], [3.51, -8.16, 22.89], [1.78, -7.14, 23.68], [1.76, -5.08, 7.12], [0.0, -4.07, 7.71], [0.01, -6.1, 9.32], [1.76, -5.09, 10.94], [0.0, -4.07, 11.49], [1.76, -5.09, 13.18], [0.0, -4.07, 13.73], [0.0, -6.1, 15.35], [1.76, -5.09, 16.97], [0.0, -4.07, 17.53], [1.76, -5.1, 19.21], [-0.01, -4.06, 19.82], [0.08, -6.13, 21.42], [1.79, -5.08, 22.85], [0.29, -4.08, 23.86], [0.0, -2.03, 7.12], [8.81, -7.12, 7.71], [-1.75, -3.05, 9.32], [0.0, -2.03, 10.94], [8.81, -7.12, 11.49], [0.0, -2.03, 13.18], [8.81, -7.12, 13.73], [-1.76, -3.05, 15.35], [0.0, -2.03, 16.97], [8.81, -7.12, 17.53], [-0.0, -2.04, 19.23], [8.82, -7.14, 19.78], [8.71, -9.13, 21.41], [-0.02, -1.98, 23.96], [8.69, -7.0, 23.73], [7.05, -8.13, 7.12], [5.29, -7.12, 7.71], [5.29, -9.15, 9.32], [7.05, -8.14, 10.94], [5.29, -7.12, 11.49], [7.05, -8.14, 13.18], [5.28, -7.12, 13.73], [5.28, -9.15, 15.35], [7.05, -8.14, 16.97], [5.28, -7.12, 17.53], [7.04, -8.12, 19.22], [5.27, -7.13, 19.72], [5.25, -9.12, 21.35], [7.06, -8.1, 22.83], [5.26, -7.14, 23.64], [5.28, -5.08, 7.12], [3.52, -4.07, 7.71], [3.53, -6.1, 9.32], [5.29, -5.09, 10.94], [3.52, -4.07, 11.49], [5.28, -5.09, 13.18], [3.52, -4.07, 13.73], [3.52, -6.1, 15.35], [5.28, -5.09, 16.97], [3.52, -4.07, 17.53], [5.28, -5.09, 19.21], [3.51, -4.06, 19.73], [3.54, -6.15, 21.38], [5.31, -5.12, 22.88], [3.59, -4.1, 23.49], [-1.76, -11.19, 7.12], [-3.52, -10.17, 7.71], [1.77, -3.05, 9.32], [-1.76, -11.19, 10.94], [-3.52, -10.17, 11.49], [-1.76, -11.19, 13.18], [1.76, -1.02, 13.73], [1.76, -3.05, 15.35], [-1.76, -11.19, 16.97], [1.76, -1.02, 17.53], [-1.75, -11.18, 19.19], [1.76, -1.03, 19.76], [1.88, -3.1, 21.31], [3.53, -2.06, 22.85], [-3.41, -10.13, 23.7], [-3.52, -8.13, 7.12], [5.29, -13.22, 7.71], [-5.28, -9.15, 9.32], [-3.52, -8.14, 10.94], [5.29, -13.22, 11.49], [-3.52, -8.14, 13.18], [5.28, -13.22, 13.73], [0.0, 0.0, 15.35], [-3.52, -8.14, 16.97], [5.28, -13.22, 17.53], [-3.51, -8.14, 19.23], [5.3, -13.22, 19.77], [5.27, -15.17, 21.36], [-3.55, -8.16, 22.82], [5.27, -13.28, 23.63], [3.52, -14.24, 7.12], [1.76, -13.22, 7.71], [7.05, -6.1, 9.32], [3.52, -14.24, 10.94], [1.76, -13.22, 11.49], [3.52, -14.24, 13.18], [7.05, -4.07, 13.73], [7.05, -6.1, 15.35], [3.52, -14.24, 16.97], [7.05, -4.07, 17.53], [8.8, -5.08, 19.22], [1.76, -13.21, 19.73], [7.03, -6.09, 21.4], [8.8, -5.08, 22.82], [1.75, -13.2, 23.61], [1.76, -11.19, 7.12], [0.0, -10.17, 7.71], [0.01, -12.2, 9.32], [1.76, -11.19, 10.94], [0.0, -10.17, 11.49], [1.76, -11.19, 13.18], [0.0, -10.17, 13.73], [5.28, -3.05, 15.35], [1.76, -11.19, 16.97], [0.0, -10.17, 17.53], [1.77, -11.18, 19.21], [0.0, -10.17, 19.73], [0.04, -12.19, 21.36], [1.77, -11.17, 22.91], [-0.01, -10.22, 23.69], [-0.2, -6.02, 37.68], [2.63, -5.18, 36.96], [1.11, -7.82, 36.85], [1.31, -3.39, 34.89], [-0.23, -6.06, 34.48], [2.67, -5.12, 34.05], [1.88, -6.48, 32.31], [1.24, -3.52, 31.87], [-0.27, -6.14, 31.42], [-1.05, -7.51, 29.7], [1.84, -6.53, 29.32], [1.12, -3.61, 28.72], [0.21, -4.8, 26.75], [-0.09, -1.88, 26.18], [1.8, -6.56, 26.32], [4.2, -2.46, 37.68], [1.75, -10.77, 36.96], [5.51, -4.26, 36.85], [0.43, -8.99, 34.89], [4.18, -2.5, 34.48], [1.79, -10.71, 34.05], [1.0, -12.08, 32.31], [0.36, -9.11, 31.87], [4.13, -2.58, 31.42], [3.29, -3.92, 29.7], [0.96, -12.17, 29.26], [0.32, -9.23, 28.87], [-0.3, -10.42, 26.92], [-0.97, -7.52, 26.8], [0.84, -12.3, 26.16], [3.32, -8.05, 37.68], [6.15, -7.21, 36.96], [4.63, -9.85, 36.85], [4.84, -5.43, 34.89], [3.3, -8.1, 34.48], [6.19, -7.15, 34.05], [5.4, -8.52, 32.31], [4.77, -5.55, 31.87], [3.25, -8.17, 31.42], [2.49, -9.54, 29.69], [5.39, -8.6, 29.24], [4.73, -5.65, 28.9], [4.05, -6.82, 26.95], [3.34, -3.88, 26.88], [5.39, -8.65, 26.11], [7.72, -4.49, 37.68], [5.27, -12.81, 36.96], [9.03, -6.29, 36.85], [3.96, -11.02, 34.89], [7.7, -4.54, 34.48], [5.31, -12.74, 34.05], [4.52, -14.11, 32.31], [3.89, -11.14, 31.87], [7.66, -4.61, 31.42], [6.94, -6.03, 29.68], [4.48, -14.18, 29.22], [3.82, -11.27, 28.81], [3.09, -12.4, 26.84], [2.5, -9.43, 26.81], [4.4, -14.22, 26.06], [6.84, -10.09, 37.68], [-0.9, -3.15, 36.96], [-2.42, -5.78, 36.85], [8.36, -7.46, 34.89], [6.82, -10.13, 34.48], [-0.85, -3.08, 34.05], [-1.64, -4.45, 32.31], [8.29, -7.58, 31.87], [6.78, -10.21, 31.42], [5.98, -11.56, 29.67], [-1.7, -4.51, 29.22], [8.25, -7.76, 28.64], [7.71, -9.18, 26.65], [6.87, -5.96, 26.78], [-1.87, -5.08, 25.22], [0.68, -0.43, 37.68], [-1.78, -8.74, 36.96], [1.99, -2.22, 36.85], [-3.09, -6.95, 34.89], [0.66, -0.47, 34.48], [-1.73, -8.67, 34.05], [-2.52, -10.04, 32.31], [-3.16, -7.08, 31.87], [0.61, -0.55, 31.42], [-0.18, -1.87, 29.61], [-2.58, -10.1, 29.27], [-3.2, -7.13, 28.79], [-3.95, -8.38, 26.95], [5.94, -11.55, 26.66], [-2.51, -10.12, 26.23]], "relaxed_positions_A": [[0.0, -8.13, 7.12], [-1.76, -7.12, 7.71], [-1.75, -9.15, 9.32], [0.0, -8.14, 10.94], [-1.76, -7.12, 11.49], [0.0, -8.14, 13.18], [-1.76, -7.12, 13.73], [-1.76, -9.15, 15.35], [0.0, -8.14, 16.97], [-1.76, -7.12, 17.53], [0.0, -8.14, 19.23], [-1.76, -7.11, 19.8], [-1.76, -9.19, 21.38], [-0.03, -8.14, 22.99], [-1.84, -7.33, 23.65], [-1.76, -5.08, 7.12], [7.05, -10.17, 7.71], [-3.52, -6.1, 9.32], [-1.76, -5.09, 10.94], [7.05, -10.17, 11.49], [-1.76, -5.09, 13.18], [7.05, -10.17, 13.73], [-3.52, -6.1, 15.35], [-1.76, -5.09, 16.97], [7.05, -10.17, 17.53], [-1.76, -5.09, 19.24], [7.06, -10.17, 19.82], [6.97, -12.23, 21.43], [-1.74, -5.03, 23.52], [6.82, -9.95, 23.74], [5.28, -11.19, 7.12], [3.52, -10.17, 7.71], [3.53, -12.2, 9.32], [5.29, -11.19, 10.94], [3.52, -10.17, 11.49], [5.28, -11.19, 13.18], [3.52, -10.17, 13.73], [3.52, -12.2, 15.35], [5.28, -11.19, 16.97], [3.52, -10.17, 17.53], [5.28, -11.19, 19.23], [3.53, -10.17, 19.76], [3.49, -12.2, 21.41], [5.32, -11.2, 23.01], [3.56, -10.18, 23.61], [3.52, -8.13, 7.12], [1.76, -7.12, 7.71], [1.77, -9.15, 9.32], [3.52, -8.14, 10.94], [1.76, -7.12, 11.49], [3.52, -8.14, 13.18], [1.76, -7.12, 13.73], [1.76, -9.15, 15.35], [3.52, -8.14, 16.97], [1.76, -7.12, 17.53], [3.51, -8.14, 19.21], [1.75, -7.11, 19.78], [1.75, -9.16, 21.44], [3.51, -8.15, 22.9], [1.78, -7.13, 23.68], [1.76, -5.08, 7.12], [0.0, -4.07, 7.71], [0.01, -6.1, 9.32], [1.76, -5.09, 10.94], [0.0, -4.07, 11.49], [1.76, -5.09, 13.18], [0.0, -4.07, 13.73], [0.0, -6.1, 15.35], [1.76, -5.09, 16.97], [0.0, -4.07, 17.53], [1.76, -5.1, 19.22], [-0.01, -4.06, 19.84], [0.08, -6.13, 21.44], [1.79, -5.06, 22.87], [0.29, -4.05, 23.86], [0.0, -2.03, 7.12], [8.81, -7.12, 7.71], [-1.75, -3.05, 9.32], [0.0, -2.03, 10.94], [8.81, -7.12, 11.49], [0.0, -2.03, 13.18], [8.81, -7.12, 13.73], [-1.76, -3.05, 15.35], [0.0, -2.03, 16.97], [8.81, -7.12, 17.53], [-0.0, -2.04, 19.23], [8.82, -7.14, 19.8], [8.71, -9.12, 21.4], [-0.02, -1.96, 23.98], [8.7, -7.01, 23.73], [7.05, -8.13, 7.12], [5.29, -7.12, 7.71], [5.29, -9.15, 9.32], [7.05, -8.14, 10.94], [5.29, -7.12, 11.49], [7.05, -8.14, 13.18], [5.28, -7.12, 13.73], [5.28, -9.15, 15.35], [7.05, -8.14, 16.97], [5.28, -7.12, 17.53], [7.04, -8.12, 19.22], [5.27, -7.12, 19.75], [5.25, -9.12, 21.37], [7.06, -8.1, 22.85], [5.25, -7.13, 23.65], [5.28, -5.08, 7.12], [3.52, -4.07, 7.71], [3.53, -6.1, 9.32], [5.29, -5.09, 10.94], [3.52, -4.07, 11.49], [5.28, -5.09, 13.18], [3.52, -4.07, 13.73], [3.52, -6.1, 15.35], [5.28, -5.09, 16.97], [3.52, -4.07, 17.53], [5.28, -5.09, 19.22], [3.51, -4.06, 19.75], [3.54, -6.15, 21.4], [5.3, -5.11, 22.91], [3.58, -4.08, 23.5], [-1.76, -11.19, 7.12], [-3.52, -10.17, 7.71], [1.77, -3.05, 9.32], [-1.76, -11.19, 10.94], [-3.52, -10.17, 11.49], [-1.76, -11.19, 13.18], [1.76, -1.02, 13.73], [1.76, -3.05, 15.35], [-1.76, -11.19, 16.97], [1.76, -1.02, 17.53], [-1.75, -11.18, 19.2], [1.76, -1.03, 19.77], [1.88, -3.1, 21.32], [3.53, -2.06, 22.86], [-3.42, -10.12, 23.7], [-3.52, -8.13, 7.12], [5.29, -13.22, 7.71], [-5.28, -9.15, 9.32], [-3.52, -8.14, 10.94], [5.29, -13.22, 11.49], [-3.52, -8.14, 13.18], [5.28, -13.22, 13.73], [0.0, 0.0, 15.35], [-3.52, -8.14, 16.97], [5.28, -13.22, 17.53], [-3.51, -8.13, 19.23], [5.29, -13.22, 19.78], [5.27, -15.16, 21.37], [-3.55, -8.15, 22.83], [5.26, -13.27, 23.64], [3.52, -14.24, 7.12], [1.76, -13.22, 7.71], [7.05, -6.1, 9.32], [3.52, -14.24, 10.94], [1.76, -13.22, 11.49], [3.52, -14.24, 13.18], [7.05, -4.07, 13.73], [7.05, -6.1, 15.35], [3.52, -14.24, 16.97], [7.05, -4.07, 17.53], [8.79, -5.08, 19.23], [1.76, -13.21, 19.75], [7.03, -6.09, 21.42], [8.79, -5.08, 22.84], [1.75, -13.18, 23.62], [1.76, -11.19, 7.12], [0.0, -10.17, 7.71], [0.01, -12.2, 9.32], [1.76, -11.19, 10.94], [0.0, -10.17, 11.49], [1.76, -11.19, 13.18], [0.0, -10.17, 13.73], [5.28, -3.05, 15.35], [1.76, -11.19, 16.97], [0.0, -10.17, 17.53], [1.77, -11.18, 19.21], [0.0, -10.17, 19.75], [0.04, -12.18, 21.37], [1.78, -11.16, 22.9], [-0.01, -10.21, 23.67], [-0.22, -6.1, 37.73], [2.61, -5.27, 37.01], [1.09, -7.9, 36.91], [1.3, -3.48, 34.95], [-0.24, -6.15, 34.54], [2.65, -5.2, 34.1], [1.86, -6.57, 32.36], [1.23, -3.6, 31.92], [-0.29, -6.22, 31.48], [-1.04, -7.51, 29.72], [1.86, -6.57, 29.38], [1.12, -3.66, 28.78], [0.23, -4.8, 26.76], [-0.1, -1.89, 26.22], [1.8, -6.58, 26.37], [4.18, -2.54, 37.73], [1.73, -10.86, 37.01], [5.49, -4.34, 36.91], [0.42, -9.07, 34.95], [4.16, -2.59, 34.54], [1.77, -10.79, 34.1], [0.98, -12.16, 32.36], [0.35, -9.2, 31.92], [4.12, -2.66, 31.48], [3.29, -3.93, 29.73], [0.97, -12.19, 29.33], [0.32, -9.27, 28.95], [-0.31, -10.43, 26.97], [-0.98, -7.53, 26.87], [0.86, -12.31, 26.19], [3.3, -8.14, 37.73], [6.13, -7.3, 37.01], [4.61, -9.94, 36.91], [4.82, -5.51, 34.95], [3.28, -8.18, 34.54], [6.17, -7.23, 34.1], [5.39, -8.6, 32.36], [4.75, -5.64, 31.92], [3.23, -8.26, 31.48], [2.51, -9.57, 29.72], [5.39, -8.61, 29.3], [4.73, -5.66, 28.96], [4.07, -6.82, 26.99], [3.35, -3.91, 26.93], [5.37, -8.66, 26.15], [7.7, -4.58, 37.73], [5.25, -12.89, 37.01], [9.02, -6.38, 36.91], [3.94, -11.11, 34.95], [7.68, -4.62, 34.54], [5.29, -12.83, 34.1], [4.51, -14.2, 32.36], [3.87, -11.23, 31.92], [7.64, -4.7, 31.48], [6.95, -6.04, 29.69], [4.49, -14.2, 29.3], [3.82, -11.3, 28.87], [3.1, -12.42, 26.89], [2.5, -9.46, 26.88], [4.42, -14.23, 26.09], [6.82, -10.17, 37.73], [-0.91, -3.23, 37.01], [-2.44, -5.87, 36.91], [8.34, -7.55, 34.95], [6.8, -10.21, 34.54], [-0.87, -3.17, 34.1], [-1.66, -4.53, 32.36], [8.27, -7.67, 31.92], [6.76, -10.29, 31.48], [5.99, -11.56, 29.69], [-1.69, -4.54, 29.31], [8.24, -7.76, 28.72], [7.69, -9.12, 26.72], [6.88, -5.98, 26.82], [-1.85, -5.09, 25.25], [0.66, -0.51, 37.73], [-1.79, -8.82, 37.01], [1.97, -2.31, 36.91], [-3.11, -7.04, 34.95], [0.64, -0.55, 34.54], [-1.75, -8.76, 34.1], [-2.54, -10.13, 32.36], [-3.18, -7.16, 31.92], [0.59, -0.63, 31.48], [-0.17, -1.88, 29.59], [-2.57, -10.12, 29.34], [-3.21, -7.16, 28.87], [-3.93, -8.39, 26.97], [5.96, -11.57, 26.71], [-2.53, -10.14, 26.26]], "largest_force_eV_per_A": 0.051}, "run_times": ["structure search with the learned potential PET-MAD and D3 (270 atoms): 430 s on 16 vCPUs (AMD EPYC).", "r²SCAN+rVV10 potentials and edges of a bulk crystal in our DFT code (5 atoms): 5 s on 16 vCPUs (AMD EPYC).", "HSE06 band edges of a bulk crystal in our DFT code (5 atoms): 5 s on 16 vCPUs (AMD EPYC).", "r²SCAN+rVV10 relaxation of a slab in our DFT code, 3 runs (90 to 270 atoms): 114 to 1,342 s each on 16 vCPUs (Intel Xeon).", "r²SCAN+rVV10 single point of a slab in our DFT code (270 atoms): 537 s on 60 vCPUs (AMD EPYC).", "r²SCAN+rVV10 single point of a slab in our DFT code, 2 runs (90 to 180 atoms): 119 to 393 s each on 16 vCPUs (Intel Xeon)."]}